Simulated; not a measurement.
{"film": "amorphous In–Ga–Zn oxide (In:Ga:Zn = 1:4:1)", "defect": "one added F", "series": "Added F atoms in amorphous In–Ga–Zn oxide (In:Ga:Zn = 1:4:1), from site to site", "method": "Plane-wave PAW DFT in our DFT code, at the one k-point (¼, ¼, ¼) and at the film's own fixed lattice. r²SCAN found the structures, with the middle of a smooth cutoff at 330 eV in the searches and then at 540 eV. HSE06, DD-PBE0 and HISS are single points at those structures, at 510 eV. DD-PBE0 has 1/ε∞ = 0.294 of exact exchange, by the film's calculated ε∞, and HISS is a double range-separated hybrid. An even number of electrons was relaxed without spin, and then tested for a lower magnetic state in r²SCAN, but not in the hybrids. \"HSE06, relaxed\" is no single point, but has each structure converged again in HSE06. At each charge DFT relaxed starting structures about the site. Where a first round of those gave a form of the wanted sort, with an even number of electrons, a learned potential proposed more. The lowest form of that sort was taken, which needn't be the lowest in the cell. Where hops were searched, it then settled, step by step, into any lower minimum that it reaches with its charge kept, either over less than 0.2 eV or, if that minimum is no hop away, by a way no higher than its lowest hop. The film wasn't annealed about it. Only the ion F⁻ was searched, between the film's atoms or in the place of an O that it pushes out. The first starts lay within about 3.5 Å of the chosen O, and were followed wherever they relaxed to. A hop moves the defect by over 1.5 Å, or changes which anions are bonded to each other. It keeps its charge all the way, and in r²SCAN has a barrier back of at least 0.15 eV. Ways on which the charge leaves for a band weren't aimed at, and don't count. A move of under 2.5 Å counts only if the ion both loses a metal and gains one. Changing places with an O was hardly searched. A hop may only cross the void that it's in, and leaving that can take several times as much, so the lowest doesn't show how mobile it is. A hop's barrier is r²SCAN's highest saddle over the start, with no zero-point energy or correction for images. Where it has several, those within 0.1 eV of that one were tested too, and some lower ones, as where its prefactor is large. Its rate adds the waiting time over any of them that lengthens the wait by a quarter or more in some method. An untested one may still be the slowest. A rate is along that one way, and counts no time in any minimum but the start. A hop's end may fall further. A single hop may be undone, so these aren't the activation energies of diffusion. Climbing-image nudged elastic bands (NEBs) ran towards the likeliest neighbouring minima. A saddle was sought at each hump, and any that converged was relaxed down both sides, until saddles, or NEBs with no hump, joined the two ends, or a few rounds had run. The lowest hops found are given, with each sort of end in turn. Rates are from harmonic transition-state theory with quantum modes and no thermal expansion, times Skodje and Truhlar's tunnelling factor for a parabolic barrier. A prefactor is one saddle's rate divided by exp(−barrier/kT), so it includes the zero-point energy, which the barrier leaves out. Every method's rate has r²SCAN's prefactor, in which any other mode within 15 cm⁻¹ of zero counts as 15. The modes are the whole cell's, at the lower cutoff. Structures and charges are r²SCAN's. A way that was still unjoined after a few rounds of NEBs was dropped, unless those put it under every joined hop, in which case more were run. In, Ga and Zn count as bonded to O, F or N within 2.65, 2.35 and 2.5 Å, and to Cl within 0.35 more. Two anions are bonded within 2.1 Å, or 2.3 with Cl. A metal's count of O leaves out an added O₂. Its bond to O is broken or made if it passes that length by 0.15 Å on both sides.", "film's_making": "The film is modelled by 8 cubic, periodic and stoichiometric cells of 174 atoms, with no surface and no hydrogen of their own. A learned potential cooled each from a melt, at 10 K/ps from 1,900 to 700 K, at no pressure. r²SCAN relaxed the cells to zero pressure, though a cube keeps a shear stress of about 1 GPa, and aged them: it put a vacancy (neutral, and +2) or a proton at each O, or a hydride beside each metal atom, relaxed, undid that and relaxed again, and kept any form that was over 0.04 eV lower with no O–O or metal–metal bond. A wider search can still find lower ones. A sputtered or ALD film isn't made so, and its structure may differ.", "known_errors": "At 14 sites of seven such defects in two compositions, r²SCAN's search was repeated with about twice the starts and paths. Two, of F and Cl in an O's place, found lower starts and hadn't ended. Of the others' 14 lowest barriers, eight stayed within 0.05 eV, and six fell, by 3 to 23%, so a lower hop is often missed. Converged again in cells four times as large, in r²SCAN at the lower cutoff, 13 barriers moved by 0.06 eV (root mean square; 4% of their mean), and one of them by about 20%. Another, which moves 26 atoms, didn't converge there. At the same structures, 94 r²SCAN barriers, none of them O₂'s, differed in VASP by 0.05 eV (root mean square; 4% of their mean), and the oxide ion's by 9%. Against the RPA at the same structures, 131 barriers of F, Cl, N₂ and the oxide ion differed by 8% in r²SCAN, 4% in HSE06, 5% in DD-PBE0 and 14% in HISS (root mean squares, over their mean of 1.3 eV). These defects' prefactors weren't tested, and nor was the harmonic approximation.", "lab_check": "We know of no measured barrier or rate that is surely this defect's, so these values are unchecked.", "cell": {"atoms": "In12 Ga48 Zn12 O102", "side_Å": 12.91, "film's_density_g/cm³": 5.53}, "site": "cell 1, site 158, an O that was chosen at random, apart from its cell's others", "charges": [{"charge": "−1", "start": {"it_is": "a fluoride ion", "its_anions": [{"atom": "F", "its_metals_(and_how_many_O_each_has)": "Zn at 2.06 Å (4 O), Zn at 2.14 Å (4 O), In at 2.20 Å (5 O)", "Bader_charge_e": -0.79}]}, "search": "21 relaxations at neighbouring places, 16 NEBs and 15 saddles, some of which may be the same", "hops": [{"hop": "F moves to another place", "its_move_Å": 1.78, "its_metals": {"kept": "Zn", "lost": "InZn", "gained": "Zn"}, "saddles_on_the_way": 2, "film's_change": {"furthest_move": "F by 1.78 Å", "move_over_0.5_Å": "1 F, 1 Zn, 2 O and 1 In", "bonds_broken": "2 Zn–O", "bonds_made": "3 In–O, 1 Ga–O and 3 Zn–O"}, "saddle": {"its_unstable_mode_moves_most": "F", "its_anions": [{"atom": "F", "its_metals_(and_how_many_O_each_has)": "Zn at 1.97 Å (3 O), Zn at 2.43 Å (4 O)", "Bader_charge_e": -0.81}], "atoms_within_3.5_Å_of_the_moving_F_xyz": "F 0.00 0.00 0.00; Zn -0.40 -1.24 -1.48; Zn -0.81 1.59 -1.65; O 0.10 0.27 -2.69; O -2.31 -0.58 1.38; O 0.16 0.56 2.77; In 1.78 -0.76 2.08; O 2.92 0.06 0.56; O -2.43 -0.76 -1.62; Zn -1.37 -2.31 1.51; Ga -3.10 0.13 -0.13; O 0.55 -2.91 -1.11; Ga -1.71 0.60 2.66; O -2.61 1.85 -0.72; O 0.26 -2.13 2.64", "imaginary_wavenumber_cm⁻¹": 129}, "end": {"it_is": "a fluoride ion", "its_anions": [{"atom": "F", "its_metals_(and_how_many_O_each_has)": "Zn at 1.95 Å (4 O), Zn at 2.00 Å (3 O)", "Bader_charge_e": -0.77}]}, "end_over_the_start_eV": {"r²SCAN": 0.13, "HSE06": 0.14, "DD-PBE0": 0.16, "HISS": 0.18, "HSE06, relaxed": 0.13}, "barrier_eV": {"r²SCAN": 0.45, "HSE06": 0.46, "DD-PBE0": 0.49, "HISS": 0.54, "HSE06, relaxed": 0.46}, "barrier's_range_across_methods": {"eV": 0.09, "percent_of_their_mean": 18}, "zero-point_change_eV": -0.03, "other_saddles_that_slow_it": [{"over_r²SCAN's_highest_eV": {"r²SCAN": -0.1, "HSE06": -0.08, "DD-PBE0": -0.08, "HISS": -0.06}, "imaginary_wavenumber_cm⁻¹": 53, "zero-point_change_eV": -0.03, "prefactor_THz": {"100 °C": 30.0, "250 °C": 28.0, "400 °C": 27.0}}], "rates": {"100 °C": {"prefactor_THz": 28.0, "log10_of_the_rate_per_second": {"r²SCAN": 7.3, "HSE06": 7.2, "DD-PBE0": 6.8, "HISS": 6.1, "HSE06, relaxed": 7.2}, "range_in_decades": 1.2}, "250 °C": {"prefactor_THz": 26.0, "log10_of_the_rate_per_second": {"r²SCAN": 9.0, "HSE06": 8.9, "DD-PBE0": 8.7, "HISS": 8.1, "HSE06, relaxed": 8.9}, "range_in_decades": 0.9}, "400 °C": {"prefactor_THz": 26.0, "log10_of_the_rate_per_second": {"r²SCAN": 9.9, "HSE06": 9.9, "DD-PBE0": 9.7, "HISS": 9.2, "HSE06, relaxed": 9.9}, "range_in_decades": 0.7}}, "notes": ["Its rates count the other saddle given too, while the barrier and the prefactor beside them are those of r²SCAN's highest alone. A height over it is from single points at both saddles, as the search left them, with spin tested only at a narrow gap. Relaxed HSE06 takes HSE06's."]}, {"hop": "F moves to another place", "its_move_Å": 2.98, "its_metals": {"kept": "none", "lost": "InZn2", "gained": "InZn"}, "saddles_on_the_way": 2, "film's_change": {"furthest_move": "F by 2.98 Å", "move_over_0.5_Å": "1 F and 2 O", "bonds_made": "1 In–O and 3 Zn–O"}, "saddle": {"its_unstable_mode_moves_most": "F", "its_anions": [{"atom": "F", "its_metals_(and_how_many_O_each_has)": "Zn at 1.93 Å (4 O)", "Bader_charge_e": -0.8}], "atoms_within_3.5_Å_of_the_moving_F_xyz": "F 0.00 0.00 0.00; Zn -0.94 0.68 -1.55; Zn -0.50 -2.18 -1.36; O -0.06 -0.76 -2.62; O -0.58 2.64 -1.07; O -2.14 -1.53 1.34; O -2.83 0.87 -0.64; O 0.07 -0.52 3.06; In 1.27 2.83 -0.21; O 2.80 -1.03 0.94; Zn -2.22 2.33 0.56; Ga -1.78 -0.40 2.74; Ga -3.19 -0.85 -0.01; O 1.81 1.99 2.06; O -2.50 -1.79 -1.46; O 2.99 1.63 -0.23", "imaginary_wavenumber_cm⁻¹": 139}, "end": {"it_is": "a fluoride ion", "its_anions": [{"atom": "F", "its_metals_(and_how_many_O_each_has)": "Zn at 2.04 Å (4 O), In at 2.13 Å (5 O)", "Bader_charge_e": -0.78}]}, "end_over_the_start_eV": {"r²SCAN": -0.01, "HSE06": 0.04, "DD-PBE0": 0.05, "HISS": 0.1, "HSE06, relaxed": 0.05}, "barrier_eV": {"r²SCAN": 0.51, "HSE06": 0.55, "DD-PBE0": 0.58, "HISS": 0.66, "HSE06, relaxed": 0.56}, "barrier's_range_across_methods": {"eV": 0.15, "percent_of_their_mean": 26}, "zero-point_change_eV": -0.02, "rates": {"100 °C": {"prefactor_THz": 9.5, "log10_of_the_rate_per_second": {"r²SCAN": 6.1, "HSE06": 5.5, "DD-PBE0": 5.1, "HISS": 4.1, "HSE06, relaxed": 5.5}, "range_in_decades": 2.0}, "250 °C": {"prefactor_THz": 8.9, "log10_of_the_rate_per_second": {"r²SCAN": 8.0, "HSE06": 7.6, "DD-PBE0": 7.4, "HISS": 6.6, "HSE06, relaxed": 7.6}, "range_in_decades": 1.4}, "400 °C": {"prefactor_THz": 8.6, "log10_of_the_rate_per_second": {"r²SCAN": 9.1, "HSE06": 8.8, "DD-PBE0": 8.6, "HISS": 8.0, "HSE06, relaxed": 8.8}, "range_in_decades": 1.1}}}], "barriers_of_the_other_hops_that_were_found,_in_r²SCAN_at_the_lower_cutoff_eV": [1.1, 1.68], "notes": ["r²SCAN's search also met a minimum 0.20 eV under the start, with the defect 2.8 Å away and 7 of the atoms moved by over 0.5 Å."]}], "note_on_the_runs": "A run of rough relaxations has up to four, with the time of all and the steps of the longest.", "run_times": ["rough r²SCAN relaxations of a search, in our DFT code, 6 runs (175 atoms): 302 to 941 s each on 4 vCPUs (AMD EPYC, AMD EPYC 9755, Intel Xeon).", "rough r²SCAN bands, with their saddles and descents, in our DFT code, 16 runs (175 atoms): 331 to 3,298 s each on 4 vCPUs (AMD EPYC, AMD EPYC 9755, Intel Xeon).", "r²SCAN saddle search and single point, in our DFT code, 2 runs (175 atoms): 269 to 353 s each on 8 vCPUs (AMD EPYC, Intel Xeon).", "single points in HSE06, DD-PBE0, HISS, with the search for lower states, in our DFT code, 4 runs (175 atoms): 42 to 46 s each on one H100.", "HSE06 saddle search and single point, in our DFT code, 2 runs (175 atoms): 28 to 29 s each on one H100.", "r²SCAN relaxation and single point, in our DFT code, 2 runs (175 atoms): 196 to 225 s each on 8 vCPUs (AMD EPYC).", "HSE06 relaxation and single point, in our DFT code, 2 runs (175 atoms): 24 to 36 s each on one H100.", "the whole cell's rough r²SCAN force constants, by finite differences, in our DFT code, 3 runs (175 atoms): 16,830 to 19,532 s each on 4 vCPUs (AMD EPYC 9755).", "the whole cell's rough r²SCAN force constants, by finite differences, in our DFT code (175 atoms): 220 s on one H100.", "single points in r²SCAN, HSE06, DD-PBE0, HISS, with the search for lower states, in our DFT code, 3 runs (175 atoms): 42 to 59 s each on one H100."]}